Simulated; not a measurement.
{"material": "amorphous Si₁₇As₁₁Te₇₂", "family": "chalcogenide glasses", "design": {"Ge": 0, "As": 11, "Sb": 0, "Si": 17, "Ga": 0, "chalcogens": {"Te": 100}}, "nominal_atomic_percent": {"Si": 17, "As": 11, "Te": 72.0}, "method": "One small cell of this glass, which a learned potential quenched from the melt. r²SCAN-D3 in the DFT code relaxed the atoms without spin, in a cell whose volume the potential had set, and HSE06 was run on the result. A gap lies between a cell's highest filled and lowest empty levels at Γ. The gap without tail states leaves about four orbitals per hundred atoms out of each band. The formation energy is from the elements' crystals, with no correction. The quench is many orders of magnitude faster than any real melt's, and the glass has no hydrogen or pores, so a deposited film may be denser or lighter. This composition may crystallise or unmix when it is really melted. In tests r²SCAN-D3 lowered the potential's resting cells by 20 to 75 meV/atom, so the potential's structures are approximate.", "check_against_measurements": "None of these values has been checked against measurements.", "atoms_in_the_cell": {"As": 8, "Si": 14, "Te": 57}, "shows_crystalline_order": false, "formation_energy_ev_per_atom": 0.071, "r2scan_gap_ev": 0.375, "r2scan_gap_without_tail_states_ev": 0.954, "hse06_gap_ev": 0.629, "hse06_gap_without_tail_states_ev": 1.307, "relaxation": {"converged": true, "steps": 16, "energy_change_ev": -2.052, "largest_force_left_ev_per_angstrom": 0.048}, "structure_from_the_learned_potential": {"cubic_cell_side_angstrom": 14.107, "positions_angstrom": {"As": [[3.408, 1.198, 1.427], [11.729, 5.176, 9.433], [12.147, 8.527, 3.011], [6.45, 12.448, 7.919], [8.161, 10.949, 9.043], [5.543, 5.632, 9.65], [4.502, 5.806, 1.423], [5.792, 12.119, 11.784]], "Si": [[5.84, 1.981, 10.892], [13.182, 4.509, 11.2], [2.454, 13.298, 4.165], [13.412, 5.721, 0.737], [6.341, 0.85, 5.014], [2.431, 12.623, 12.573], [4.976, 3.181, 12.759], [0.886, 6.195, 2.426], [12.782, 12.119, 12.556], [3.825, 12.887, 10.662], [6.34, 10.232, 10.375], [7.937, 9.424, 7.211], [13.233, 2.115, 8.449], [9.25, 14.08, 2.951]], "Te": [[3.844, 0.777, 5.628], [3.939, 4.312, 8.008], [13.718, 6.981, 4.445], [10.194, 0.108, 0.597], [12.066, 11.712, 0.836], [1.865, 4.0, 3.166], [7.244, 3.612, 9.586], [6.313, 10.805, 5.873], [6.605, 7.384, 1.524], [6.764, 13.581, 2.916], [7.241, 7.028, 7.336], [11.98, 2.827, 12.681], [6.871, 8.376, 11.993], [0.355, 14.012, 12.672], [11.197, 6.803, 1.219], [2.661, 7.753, 1.596], [7.125, 3.202, 4.469], [9.151, 9.667, 12.866], [13.713, 2.722, 6.039], [4.399, 9.193, 9.147], [6.523, 7.341, 4.378], [1.107, 0.392, 2.429], [10.167, 6.6, 11.02], [11.309, 8.728, 8.677], [4.358, 5.315, 4.065], [2.664, 2.354, 13.293], [2.641, 6.499, 6.937], [2.203, 9.867, 5.408], [9.848, 2.053, 4.27], [10.415, 12.135, 4.084], [2.868, 11.485, 8.79], [10.857, 2.705, 9.128], [7.408, 0.038, 11.251], [7.834, 11.2, 0.685], [4.028, 12.918, 0.438], [0.528, 12.183, 5.404], [13.994, 9.695, 1.535], [11.233, 12.831, 8.721], [10.766, 13.146, 11.444], [13.81, 13.763, 8.698], [13.289, 3.219, 1.013], [10.22, 9.257, 6.154], [1.038, 7.247, 9.13], [8.85, 10.005, 2.993], [13.567, 10.115, 11.292], [13.875, 9.167, 7.592], [1.892, 10.149, 12.628], [3.927, 1.063, 9.562], [12.396, 0.49, 4.949], [0.166, 6.355, 12.535], [4.413, 5.536, 12.111], [6.291, 2.851, 0.77], [0.84, 3.27, 9.926], [3.675, 11.214, 3.377], [8.42, 5.49, 12.952], [7.949, 0.203, 6.888], [8.941, 2.843, 13.899]]}}, "structure_relaxed_by_dft": {"cubic_cell_side_angstrom": 14.107, "positions_angstrom": {"As": [[3.331, 1.449, 1.537], [11.424, 5.177, 9.666], [12.156, 8.527, 3.119], [6.172, 12.043, 7.209], [7.963, 10.882, 8.511], [5.48, 5.689, 9.602], [4.558, 5.731, 1.455], [5.754, 12.111, 11.586]], "Si": [[5.625, 1.902, 10.864], [12.997, 4.591, 11.36], [2.511, 13.314, 3.998], [13.378, 5.72, 0.879], [6.326, 0.895, 5.015], [2.524, 12.884, 12.705], [4.833, 3.12, 12.738], [0.975, 6.187, 2.493], [12.966, 12.135, 12.758], [3.672, 12.894, 10.672], [6.3, 10.304, 10.088], [7.928, 9.09, 6.896], [13.178, 2.152, 8.516], [9.402, 0.158, 3.095]], "Te": [[3.83, 0.939, 5.38], [3.974, 4.561, 7.744], [13.773, 6.988, 4.501], [10.256, 0.205, 0.731], [12.094, 11.654, 1.007], [2.096, 4.056, 3.295], [6.959, 3.507, 9.448], [6.433, 10.166, 5.09], [6.847, 7.066, 1.287], [6.917, 13.72, 2.919], [7.352, 6.684, 7.134], [11.934, 2.742, 12.744], [6.694, 8.544, 11.876], [0.384, 0.068, 12.792], [11.191, 6.888, 1.319], [2.739, 7.711, 1.53], [7.235, 3.221, 4.539], [8.93, 9.643, 13.07], [13.592, 2.571, 6.062], [4.237, 9.153, 9.184], [7.428, 6.755, 4.207], [1.063, 0.427, 2.378], [9.514, 6.488, 10.88], [11.27, 8.946, 8.71], [4.599, 5.313, 4.071], [2.479, 2.75, 13.536], [2.371, 6.49, 6.667], [3.189, 9.986, 5.167], [9.817, 2.158, 4.589], [10.467, 12.351, 4.429], [2.864, 11.494, 8.723], [10.823, 2.546, 9.438], [7.328, 0.074, 11.258], [7.697, 11.193, 0.877], [4.405, 13.514, 0.195], [0.937, 12.064, 5.515], [14.042, 9.846, 1.899], [11.298, 12.945, 8.86], [10.809, 12.815, 11.639], [13.839, 13.879, 8.972], [13.09, 3.236, 1.128], [10.326, 8.993, 6.063], [0.361, 6.735, 8.603], [8.938, 10.232, 3.156], [0.034, 10.261, 11.587], [13.84, 9.46, 8.073], [2.227, 10.457, 13.252], [3.721, 1.006, 9.496], [12.935, 0.044, 5.037], [0.159, 6.298, 12.677], [4.078, 5.348, 11.834], [6.258, 3.017, 0.747], [0.688, 3.631, 9.801], [3.732, 11.413, 2.852], [7.944, 5.381, 13.0], [7.62, 0.038, 7.012], [8.958, 2.805, 13.943]]}}, "run_times": ["a learned potential's quench at 0.5 K/ps in LAMMPS, 4 melts to a run, 4 runs (400 atoms): 6,670 to 6,887 s each on 4 vCPUs (AMD EPYC).", "a learned potential's quench of 6 small cells in LAMMPS (79 atoms): 277 s on 4 vCPUs (AMD EPYC).", "r²SCAN-D3 relaxation, 6 runs (77 to 81 atoms): 116 to 287 s each on 16 vCPUs (AMD EPYC).", "r²SCAN-D3 single point, 6 runs (77 to 81 atoms): 11 to 19 s each on 16 vCPUs (AMD EPYC).", "HSE06 single point, 6 runs (77 to 81 atoms): 26 to 45 s each on 16 vCPUs (AMD EPYC, Intel Xeon)."]}